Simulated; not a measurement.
{"series": "Wet etching by H₃O⁺ (hydrolysis), with 4 further water molecules: Si–NHSiH₃, with OH or F on the centre", "what_changes": "the number of F groups on the centre", "about": "These values are gathered from the members' own records, and the series may have further members that aren't given here. A pair of members is compared in the methods that have both. The methods disagree on it if two put it in opposite orders, each by more than any stated margin, and it's otherwise too close to tell if one is within that margin. Signs are counted likewise. A percentage is null where the mean size is within the margin. Agreement between methods doesn't show that they're right.", "quantities": [{"quantity": "the free-energy barrier at 25 °C, in kJ/mol, as the largest rise from the separate reactants, their complex or an intermediate", "methods_and_checks": ["Each cluster is a free molecule, whose name gives the bond that breaks after a dash, or as atoms 1 and 2 of its SMILES, and one step's rate isn't a film's etch rate. The functionals' values are def2-TZVPD single points by PySCF 2.15.1, in SMD water unless another continuum is named, on B3LYP-D4's structures, which a learned potential proposed, and with B3LYP-D4's vibrations. Any CCSD(T) is Psi4 1.11's DLPNO, with MP2's correction to the basis limit and ωB97M-V's solvation. The separate reactants are the cluster alone, and the etchant with its waters, each at 1 mol/L but for water, which is pure. Every method's barrier is along the path whose top is the lowest found by ωB97M-V, though it may start from a minimum beside that path, and every method's highest free energy is on that same path, which needn't be the lowest by the other methods. These calculations missed their check against measurements. ωB97M-V's barriers are 13 kJ/mol (17%) off on average for molecules in water, and order 49 of 53 clearly different pairs rightly, but its differences are about as far off as the measured ones are large. Against films' etch rates it's 27 kJ/mol (30%) off for Si, Ge and their compounds, and 44 (54%) too low for metals' oxides. It orders only 24 of 35 clear pairs of films rightly, and wrongly makes nitride faster than silica in dilute HF, and Ge slower than Si in H₂O₂.", "Water's own path also runs in such a bath, so a barrier above water's doesn't mean that this etchant slows the step.", {"for": ["SiF₃–NHSiH₃"], "about": "H₃O⁺ has to stay beside the bond, and one of its own few waters attacks, so its barrier is probably higher than in a bath. "}], "members": [{"member": "Si(OH)₃–NHSiH₃", "note": "Associative.", "ωB97M-V": 33.5, "PBE0-D3(BJ)": 35.5, "r²SCAN-D4": 32.3, "LC-ωPBE-D3(BJ)": 36.1, "ωB97M-V in C-PCM": 33.1}, {"member": "SiF₃–NHSiH₃", "note": "Associative.", "ωB97M-V": 38.3, "PBE0-D3(BJ)": 41.2, "r²SCAN-D4": 37.0, "LC-ωPBE-D3(BJ)": 39.3, "ωB97M-V in C-PCM": 58.7}], "agreement": {"margin": 4.0, "all methods": {"on_each_member's_sign": {"agree": 2, "disagree": 0}, "on_each_pair's_order": {"agree": 0, "disagree": 0, "too_close_to_tell": 1}}, "PBE0-D3(BJ) against ωB97M-V": {"on_each_member's_sign": {"agree": 2, "disagree": 0}, "on_each_pair's_order": {"agree": 1, "disagree": 0}, "mean_difference": 2.45, "mean_absolute_difference_as_percent_of_the_mean_size": 6.8, "mean_absolute_difference_in_changes_between_members_as_percent_of_their_mean_size": 18.8}, "r²SCAN-D4 against ωB97M-V": {"on_each_member's_sign": {"agree": 2, "disagree": 0}, "on_each_pair's_order": {"agree": 1, "disagree": 0}, "mean_difference": -1.25, "mean_absolute_difference_as_percent_of_the_mean_size": 3.5, "mean_absolute_difference_in_changes_between_members_as_percent_of_their_mean_size": 2.1}, "LC-ωPBE-D3(BJ) against ωB97M-V": {"on_each_member's_sign": {"agree": 2, "disagree": 0}, "on_each_pair's_order": {"agree": 0, "disagree": 0, "too_close_to_tell": 1}, "mean_difference": 1.8, "mean_absolute_difference_as_percent_of_the_mean_size": 5.0, "mean_absolute_difference_in_changes_between_members_as_percent_of_their_mean_size": 33.3}, "ωB97M-V in C-PCM against ωB97M-V": {"on_each_member's_sign": {"agree": 2, "disagree": 0}, "on_each_pair's_order": {"agree": 1, "disagree": 0}, "mean_difference": 10.0, "mean_absolute_difference_as_percent_of_the_mean_size": 29.0, "mean_absolute_difference_in_changes_between_members_as_percent_of_their_mean_size": 433.3}}}, {"quantity": "the path's highest free energy above the separate reactants at 25 °C, in kJ/mol", "methods_and_checks": ["Each cluster is a free molecule, whose name gives the bond that breaks after a dash, or as atoms 1 and 2 of its SMILES, and one step's rate isn't a film's etch rate. The functionals' values are def2-TZVPD single points by PySCF 2.15.1, in SMD water unless another continuum is named, on B3LYP-D4's structures, which a learned potential proposed, and with B3LYP-D4's vibrations. Any CCSD(T) is Psi4 1.11's DLPNO, with MP2's correction to the basis limit and ωB97M-V's solvation. The separate reactants are the cluster alone, and the etchant with its waters, each at 1 mol/L but for water, which is pure. Every method's barrier is along the path whose top is the lowest found by ωB97M-V, though it may start from a minimum beside that path, and every method's highest free energy is on that same path, which needn't be the lowest by the other methods. These calculations missed their check against measurements. ωB97M-V's barriers are 13 kJ/mol (17%) off on average for molecules in water, and order 49 of 53 clearly different pairs rightly, but its differences are about as far off as the measured ones are large. Against films' etch rates it's 27 kJ/mol (30%) off for Si, Ge and their compounds, and 44 (54%) too low for metals' oxides. It orders only 24 of 35 clear pairs of films rightly, and wrongly makes nitride faster than silica in dilute HF, and Ge slower than Si in H₂O₂.", "Water's own path also runs in such a bath, so a barrier above water's doesn't mean that this etchant slows the step.", {"for": ["SiF₃–NHSiH₃"], "about": "H₃O⁺ has to stay beside the bond, and one of its own few waters attacks, so its barrier is probably higher than in a bath. "}], "members": [{"member": "Si(OH)₃–NHSiH₃", "ωB97M-V": 33.5, "PBE0-D3(BJ)": 35.5, "r²SCAN-D4": 32.3, "LC-ωPBE-D3(BJ)": 36.1, "ωB97M-V in C-PCM": 33.1}, {"member": "SiF₃–NHSiH₃", "ωB97M-V": 38.3, "PBE0-D3(BJ)": 41.2, "r²SCAN-D4": 37.0, "LC-ωPBE-D3(BJ)": 39.3, "ωB97M-V in C-PCM": 58.7}], "agreement": {"margin": 4.0, "all methods": {"on_each_member's_sign": {"agree": 2, "disagree": 0}, "on_each_pair's_order": {"agree": 0, "disagree": 0, "too_close_to_tell": 1}}, "PBE0-D3(BJ) against ωB97M-V": {"on_each_member's_sign": {"agree": 2, "disagree": 0}, "on_each_pair's_order": {"agree": 1, "disagree": 0}, "mean_difference": 2.45, "mean_absolute_difference_as_percent_of_the_mean_size": 6.8, "mean_absolute_difference_in_changes_between_members_as_percent_of_their_mean_size": 18.8}, "r²SCAN-D4 against ωB97M-V": {"on_each_member's_sign": {"agree": 2, "disagree": 0}, "on_each_pair's_order": {"agree": 1, "disagree": 0}, "mean_difference": -1.25, "mean_absolute_difference_as_percent_of_the_mean_size": 3.5, "mean_absolute_difference_in_changes_between_members_as_percent_of_their_mean_size": 2.1}, "LC-ωPBE-D3(BJ) against ωB97M-V": {"on_each_member's_sign": {"agree": 2, "disagree": 0}, "on_each_pair's_order": {"agree": 0, "disagree": 0, "too_close_to_tell": 1}, "mean_difference": 1.8, "mean_absolute_difference_as_percent_of_the_mean_size": 5.0, "mean_absolute_difference_in_changes_between_members_as_percent_of_their_mean_size": 33.3}, "ωB97M-V in C-PCM against ωB97M-V": {"on_each_member's_sign": {"agree": 2, "disagree": 0}, "on_each_pair's_order": {"agree": 1, "disagree": 0}, "mean_difference": 10.0, "mean_absolute_difference_as_percent_of_the_mean_size": 29.0, "mean_absolute_difference_in_changes_between_members_as_percent_of_their_mean_size": 433.3}}}]}